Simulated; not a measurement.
{"material": "F-43m YPtSb(110) on P6₃/mmc LaSeF(10-12)", "family": "junctions of semiconductors and insulators", "design": {"substrate": "LaSeF", "film": "YPtSb", "fit": 1}, "method": "One abrupt interface between two stoichiometric slabs in vacuum, at 0 K, with the film strained to the substrate. Indices are on the axes of each space group's standard setting. Each crystal was relaxed beforehand in r²SCAN+rVV10 in VASP. The learned potential PET-MAD ranked its faces and endings, and with D3 chose the arrangement, and but for magnetic metals and some other magnets set the film's thinning and inner displacements and each slab's far face, which DFT holds as they are. r²SCAN+rVV10 in our DFT code (PAW, 480 eV, dipole correction) relaxed up to 6 Å on each side of the interface, and the same atoms of each slab alone, for up to three pairs of endings. The values are those of the pair with the highest work of separation less the cost of its two cuts, which is the potential's less what the bare slabs gain in DFT. Band edges are those of the unstrained bulk crystals in HSE06, plus any spin–orbit shift from r²SCAN in VASP, lined up by the atoms' potentials in each slab's middle, and followed to the interface along any field there.", "check_against_measurements": {"summary": "The valence offsets were compared with published measurements on 103 pairs, whatever face was measured, and the conduction offsets on 40, many of them derived from measured gaps. They were 0.91 and 0.93 eV off (root mean square). Half of the valence offsets were within 0.38 eV, but 19 missed by over 1 eV, and the worst by 3.9 eV. Sorted afterwards, those with a face that is said to be made neutral by a partly filled plane, or with a warning of a field, did no better than predicting no change, and those with a gap of over 6 eV were about 1.2 eV off. The work and the dipole are unchecked. About a fifth of the library was added after this comparison: most of its magnets, ordered alloys and semimetals, every crystal of over 24 atoms, and those with Pr, Nd or a noble gas.", "properties": {"valence offset": {"bar": "missed, with a mean error in a change of 0.92 eV, against a bar of 0.35 and 1.76 for predicting no change", "least_change_taken_as_resolved": "0.95 eV"}, "conduction offset": {"bar": "missed, with a mean error in a change of 0.70 eV, against a bar of 0.35 and 1.42 for predicting no change", "least_change_taken_as_resolved": "0.95 eV"}}}, "known_limit": "Our DFT code often warns that a k-mesh, which is shifted off Γ, lacks the crystal's symmetry. For 107 bulk crystals with that warning, the HSE06 gaps were within 0.1 eV of VASP's. Its effect on the slabs is untested.", "warnings": ["Nothing tests how far the two crystals would react in time, or whether this interface could be grown. Other faces, endings or oxygen contents can give very different values."], "substrate": {"formula": "LaSeF", "space_group": "P6_3/mmc", "lattice_lengths_A": [4.205, 4.205, 8.193], "face": "(10-12)", "cells_in_the_ending": 1, "outer_planes_before_relaxing": "LaF, Se₂ at 0.5 Å, LaF at 0.9 Å, LaF at 2.7 Å", "on_the_relaxed_bare_face": "each element's outermost atom lies at a depth of 0.0 Å for F, 0.5 Å for Se and 0.5 Å for La", "hse06_gap_eV": 2.45, "r2scan_rvv10_gap_without_spin_orbit_coupling_eV": 2.08, "spin_orbit_coupling_included": true, "bare_ionisation_energy_eV": 5.15, "bare_electron_affinity_eV": 2.71}, "film": {"formula": "YPtSb", "space_group": "F-43m", "lattice_lengths_A": [6.566, 6.566, 6.566], "face": "(110)", "cells_in_the_ending": 1, "outer_planes_before_relaxing": "YPtSb, YPtSb at 2.3 Å", "on_the_relaxed_bare_face": "each element's outermost atom lies at a depth of 0.0 Å for Sb, 0.1 Å for Y and 0.4 Å for Pt", "note": "The lattice lengths are the unstrained crystal's, and the bare levels the strained film's.", "hse06_gap_eV": 0.64, "r2scan_rvv10_gap_without_spin_orbit_coupling_eV": 0.53, "spin_orbit_coupling_included": true, "bare_ionisation_energy_eV": 3.61, "bare_electron_affinity_eV": 2.97}, "fit": "3 cells of YPtSb(110) on 2 of LaSeF(10-12), with [1-1-2] along [1-210], in 92.2 Å² and 174 atoms; the film is strained by +4.6% and −3.6% in the plane and −0.2% along its normal", "values": {"valence_offset_eV": 1.89, "conduction_offset_eV": 0.09, "work_of_separation_J_per_m2": 1.03, "shortest_distance_across_A": 2.19, "interface_dipole_eV": 0.35, "alignment": "between types I and II, as the two conduction edges are nearly level"}, "standard_errors": {}, "definitions": {"valence_offset_eV": "The film's valence edge less the substrate's.", "conduction_offset_eV": "The film's conduction edge less the substrate's.", "work_of_separation_J_per_m2": "The energy to part the interface into two relaxed slabs, with the film still strained.", "shortest_distance_across_A": "The shortest distance between an atom of the substrate and one of the film.", "interface_dipole_eV": "How far joining raises the film's levels against the substrate's, from where a common vacuum level puts them."}, "search": ["the learned potential PET-MAD, with D3's dispersion, relaxed 32 placings, and has a work of separation of 1.09 J/m² for this one", "LaSeF ends, before relaxing and in one cell of its face, in LaF, Se₂ at 0.5 Å, LaF at 0.9 Å, LaF at 2.7 Å", "YPtSb ends, before relaxing and in one cell of its face, in YPtSb, YPtSb at 2.3 Å"], "other_endings": [], "bonding": "shortest distance across 2.19 Å (Y–F, the film's atom first); contacts within 1.17 times their covalent radii and 0.7 Å of both atoms' shortest: Y–F 1.1 per nm² at 2.19 Å, Y–Se 2.2 per nm² at 2.90–2.91 Å, Pt–La 1.1 per nm² at 2.96 Å, Sb–La 2.2 per nm² at 3.27–3.59 Å", "structure": {"cell_A": [[8.411, 0.0, 0.0], [0.0, 10.963, 0.0], [0.0, 0.0, 56.0]], "symbols": "La F Se Se La F La F Se Se La F La F Se Se La F La F Se Se La F La F Se Se La F La F Se Se La F La F Se Se La F La F Se Se La F La F Se Se La F La F Se Se La F La F Se Se La F La F Se Se La F La F Se Se La F La F Se Se La F Y Pt Sb Y Pt Sb Y Pt Sb Y Pt Sb Y Pt Sb Y Pt Sb Y Pt Sb Y Pt Sb Y Pt Sb Y Pt Sb Y Pt Sb Y Pt Sb Y Pt Sb Y Pt Sb Y Pt Sb Y Pt Sb Y Pt Sb Y Pt Sb Y Pt Sb Y Pt Sb Y Pt Sb Y Pt Sb Y Pt Sb Y Pt Sb Y Pt Sb Y Pt Sb Y Pt Sb Y Pt Sb Y Pt Sb Y Pt Sb", "substrate_atoms": 84, "positions_from_the_learned_potential_A": [[4.21, 4.22, 8.03], [2.11, 10.0, 7.52], [4.2, 7.38, 8.21], [2.1, 2.07, 7.99], [0.0, 10.4, 8.47], [2.1, 5.15, 8.45], [2.1, 6.84, 10.3], [4.21, 1.19, 10.28], [2.1, 9.87, 10.82], [4.2, 4.35, 10.88], [2.11, 1.96, 11.26], [0.0, 7.52, 11.35], [4.21, 9.1, 13.1], [2.1, 3.62, 13.1], [4.21, 1.28, 13.56], [2.1, 6.76, 13.56], [0.0, 4.43, 14.01], [2.1, 9.91, 14.01], [2.1, 0.56, 15.83], [4.21, 6.04, 15.83], [2.1, 3.7, 16.28], [4.21, 9.18, 16.28], [2.1, 6.85, 16.73], [0.0, 1.37, 16.73], [4.21, 2.98, 18.55], [2.1, 8.46, 18.55], [4.21, 6.12, 19.0], [2.1, 0.64, 19.0], [0.0, 9.27, 19.46], [2.1, 3.79, 19.46], [2.09, 5.43, 21.3], [4.22, 10.88, 21.2], [2.08, 8.52, 21.79], [4.21, 3.04, 21.67], [2.1, 0.66, 22.19], [8.32, 6.15, 22.39], [4.3, 7.9, 23.93], [2.0, 2.34, 23.99], [0.08, 0.02, 24.66], [2.23, 5.52, 24.36], [0.04, 3.56, 24.71], [2.29, 8.46, 25.32], [0.0, 4.22, 8.03], [6.31, 10.0, 7.52], [8.41, 7.38, 8.21], [6.31, 2.07, 7.99], [4.21, 10.4, 8.47], [6.31, 5.15, 8.45], [6.31, 6.84, 10.3], [0.0, 1.19, 10.28], [6.31, 9.87, 10.82], [8.41, 4.35, 10.88], [6.31, 1.96, 11.26], [4.21, 7.52, 11.35], [8.41, 9.1, 13.1], [6.31, 3.62, 13.1], [8.41, 1.28, 13.56], [6.31, 6.76, 13.56], [4.21, 4.43, 14.01], [6.31, 9.91, 14.01], [6.31, 0.56, 15.83], [8.41, 6.04, 15.83], [6.31, 3.7, 16.28], [8.41, 9.18, 16.28], [6.31, 6.85, 16.73], [4.21, 1.37, 16.73], [8.41, 2.98, 18.55], [6.31, 8.46, 18.55], [8.41, 6.12, 19.0], [6.31, 0.64, 19.0], [4.21, 9.27, 19.46], [6.31, 3.79, 19.46], [6.31, 5.42, 21.24], [0.0, 10.84, 21.33], [6.35, 8.53, 21.7], [8.38, 3.06, 21.69], [6.33, 0.67, 22.25], [4.26, 6.25, 22.13], [0.09, 7.91, 24.16], [6.39, 2.28, 24.16], [4.19, 10.92, 24.25], [6.0, 5.33, 24.68], [4.15, 2.92, 24.65], [6.38, 8.4, 24.83], [1.24, 4.78, 48.38], [1.23, 7.59, 48.17], [6.78, 3.05, 48.48], [5.47, 4.79, 46.05], [8.25, 3.93, 46.09], [8.21, 6.67, 46.06], [1.23, 4.78, 43.75], [1.2, 7.57, 43.75], [6.82, 3.02, 43.75], [2.64, 8.43, 41.43], [8.21, 3.92, 41.43], [8.22, 6.67, 41.43], [1.23, 4.78, 39.12], [1.2, 7.57, 39.11], [6.82, 3.02, 39.12], [5.44, 4.78, 36.8], [8.21, 3.92, 36.8], [8.22, 6.67, 36.8], [1.23, 4.78, 34.48], [1.2, 7.57, 34.48], [4.02, 6.67, 34.48], [5.44, 4.78, 32.16], [8.21, 3.92, 32.16], [8.22, 6.67, 32.16], [1.25, 4.77, 29.84], [1.24, 7.57, 29.84], [6.83, 3.0, 29.81], [5.59, 4.94, 27.53], [8.27, 3.8, 27.59], [8.23, 6.69, 27.55], [4.04, 1.13, 48.38], [4.03, 3.93, 48.17], [1.18, 10.36, 48.48], [8.28, 1.13, 46.05], [2.64, 0.28, 46.09], [2.6, 3.02, 46.06], [4.04, 1.12, 43.75], [4.0, 3.92, 43.75], [1.22, 10.33, 43.75], [5.44, 4.78, 41.43], [2.6, 0.26, 41.43], [2.62, 3.02, 41.43], [4.04, 1.12, 39.12], [4.0, 3.92, 39.11], [1.22, 10.33, 39.12], [8.24, 1.12, 36.8], [2.6, 0.26, 36.8], [2.62, 3.02, 36.8], [4.04, 1.12, 34.48], [4.0, 3.92, 34.48], [6.82, 3.02, 34.48], [8.24, 1.12, 32.16], [2.6, 0.26, 32.16], [2.62, 3.02, 32.16], [4.1, 1.17, 29.92], [4.06, 3.98, 29.8], [1.2, 10.32, 29.86], [8.22, 0.92, 27.37], [2.68, 0.31, 27.81], [2.61, 3.04, 27.54], [6.84, 8.44, 48.38], [6.83, 0.28, 48.17], [3.98, 6.7, 48.48], [2.67, 8.44, 46.05], [5.45, 7.59, 46.09], [5.41, 10.32, 46.06], [6.84, 8.43, 43.75], [6.81, 0.26, 43.75], [4.02, 6.67, 43.75], [8.24, 1.12, 41.43], [5.4, 7.57, 41.43], [5.42, 10.33, 41.43], [6.84, 8.43, 39.12], [6.81, 0.26, 39.11], [4.02, 6.67, 39.12], [2.64, 8.43, 36.8], [5.4, 7.57, 36.8], [5.42, 10.33, 36.8], [6.84, 8.43, 34.48], [6.81, 0.26, 34.48], [1.22, 10.33, 34.48], [2.64, 8.43, 32.16], [5.4, 7.57, 32.16], [5.42, 10.33, 32.16], [6.88, 8.44, 29.9], [6.85, 0.26, 29.83], [3.99, 6.68, 29.86], [2.6, 8.48, 27.49], [5.35, 7.72, 27.79], [5.34, 10.41, 27.51]], "relaxed_positions_A": [[4.21, 4.22, 8.03], [2.11, 10.0, 7.52], [4.2, 7.38, 8.21], [2.1, 2.07, 7.99], [0.0, 10.4, 8.47], [2.1, 5.15, 8.45], [2.1, 6.84, 10.3], [4.21, 1.19, 10.28], [2.1, 9.87, 10.82], [4.2, 4.35, 10.88], [2.11, 1.96, 11.26], [0.0, 7.52, 11.35], [4.21, 9.1, 13.1], [2.1, 3.62, 13.1], [4.21, 1.28, 13.56], [2.1, 6.76, 13.56], [0.0, 4.43, 14.01], [2.1, 9.91, 14.01], [2.1, 0.56, 15.83], [4.21, 6.04, 15.83], [2.1, 3.7, 16.28], [4.21, 9.18, 16.28], [2.1, 6.85, 16.73], [0.0, 1.37, 16.73], [4.21, 2.98, 18.55], [2.1, 8.46, 18.55], [4.21, 6.12, 19.0], [2.1, 0.64, 19.0], [0.0, 9.27, 19.46], [2.1, 3.79, 19.46], [2.1, 5.42, 21.3], [4.22, 10.87, 21.2], [2.08, 8.52, 21.79], [4.22, 3.04, 21.67], [2.1, 0.66, 22.19], [8.33, 6.15, 22.37], [4.3, 7.89, 23.94], [2.03, 2.33, 23.98], [0.08, 0.03, 24.65], [2.22, 5.49, 24.39], [0.05, 3.46, 24.71], [2.3, 8.43, 25.31], [0.0, 4.22, 8.03], [6.31, 10.0, 7.52], [8.41, 7.38, 8.21], [6.31, 2.07, 7.99], [4.21, 10.4, 8.47], [6.31, 5.15, 8.45], [6.31, 6.84, 10.3], [0.0, 1.19, 10.28], [6.31, 9.87, 10.82], [8.41, 4.35, 10.88], [6.31, 1.96, 11.26], [4.21, 7.52, 11.35], [8.41, 9.1, 13.1], [6.31, 3.62, 13.1], [8.41, 1.28, 13.56], [6.31, 6.76, 13.56], [4.21, 4.43, 14.01], [6.31, 9.91, 14.01], [6.31, 0.56, 15.83], [8.41, 6.04, 15.83], [6.31, 3.7, 16.28], [8.41, 9.18, 16.28], [6.31, 6.85, 16.73], [4.21, 1.37, 16.73], [8.41, 2.98, 18.55], [6.31, 8.46, 18.55], [8.41, 6.12, 19.0], [6.31, 0.64, 19.0], [4.21, 9.27, 19.46], [6.31, 3.79, 19.46], [6.31, 5.41, 21.25], [-0.0, 10.84, 21.33], [6.36, 8.52, 21.72], [8.39, 3.06, 21.69], [6.32, 0.65, 22.25], [4.26, 6.23, 22.15], [0.07, 7.87, 24.16], [6.39, 2.27, 24.14], [4.17, 10.9, 24.25], [6.06, 5.33, 24.65], [4.16, 2.9, 24.66], [6.38, 8.38, 24.86], [1.26, 4.81, 48.38], [1.25, 7.62, 48.17], [6.8, 3.07, 48.48], [5.49, 4.81, 46.06], [8.27, 3.96, 46.09], [8.23, 6.7, 46.06], [1.25, 4.8, 43.75], [1.22, 7.6, 43.75], [6.84, 3.04, 43.75], [2.66, 8.46, 41.44], [8.23, 3.95, 41.43], [8.24, 6.7, 41.44], [1.25, 4.8, 39.12], [1.22, 7.6, 39.12], [6.84, 3.04, 39.12], [5.46, 4.8, 36.8], [8.23, 3.95, 36.8], [8.24, 6.7, 36.8], [1.25, 4.8, 34.48], [1.22, 7.6, 34.48], [4.04, 6.7, 34.48], [5.46, 4.8, 32.17], [8.23, 3.95, 32.17], [8.24, 6.7, 32.17], [1.26, 4.79, 29.83], [1.27, 7.6, 29.88], [6.8, 2.99, 29.79], [5.55, 5.01, 27.5], [8.23, 3.85, 27.63], [8.24, 6.71, 27.55], [4.06, 1.15, 48.38], [4.05, 3.96, 48.17], [1.2, 10.38, 48.48], [8.3, 1.16, 46.06], [2.66, 0.31, 46.09], [2.62, 3.04, 46.06], [4.06, 1.15, 43.75], [4.02, 3.95, 43.75], [1.24, 10.35, 43.75], [5.46, 4.8, 41.44], [2.62, 0.29, 41.43], [2.64, 3.04, 41.44], [4.06, 1.15, 39.12], [4.02, 3.95, 39.12], [1.24, 10.35, 39.12], [8.26, 1.15, 36.8], [2.62, 0.29, 36.8], [2.64, 3.04, 36.8], [4.06, 1.15, 34.48], [4.02, 3.95, 34.48], [6.84, 3.04, 34.48], [8.26, 1.15, 32.17], [2.62, 0.29, 32.17], [2.64, 3.04, 32.17], [4.08, 1.15, 29.89], [4.1, 3.99, 29.85], [1.2, 10.34, 29.86], [8.2, 0.91, 27.4], [2.61, 0.35, 27.8], [2.61, 3.08, 27.52], [6.86, 8.46, 48.38], [6.85, 0.31, 48.17], [4.0, 6.73, 48.48], [2.69, 8.47, 46.06], [5.47, 7.62, 46.09], [5.43, 10.35, 46.06], [6.86, 8.46, 43.75], [6.83, 0.29, 43.75], [4.04, 6.7, 43.75], [8.26, 1.15, 41.44], [5.43, 7.6, 41.43], [5.44, 10.35, 41.44], [6.86, 8.46, 39.12], [6.83, 0.29, 39.12], [4.04, 6.7, 39.12], [2.66, 8.46, 36.8], [5.43, 7.6, 36.8], [5.44, 10.35, 36.8], [6.86, 8.46, 34.48], [6.83, 0.29, 34.48], [1.24, 10.35, 34.48], [2.66, 8.46, 32.17], [5.43, 7.6, 32.17], [5.44, 10.35, 32.17], [6.88, 8.45, 29.86], [6.87, 0.28, 29.89], [3.97, 6.69, 29.85], [2.57, 8.54, 27.48], [5.27, 7.76, 27.79], [5.36, 10.46, 27.49]], "largest_force_eV_per_A": 0.036}, "run_times": ["structure search with the learned potential PET-MAD and D3 (174 atoms): 181 s on 16 vCPUs (AMD EPYC).", "r²SCAN+rVV10 potentials and edges of a bulk crystal in our DFT code, 2 runs (3 to 6 atoms): 6 s each on 16 vCPUs (AMD EPYC).", "HSE06 band edges of a bulk crystal in our DFT code, 2 runs (3 to 6 atoms): 9 to 10 s each on 16 vCPUs (AMD EPYC).", "r²SCAN+rVV10 relaxation of a slab in our DFT code, 3 runs (84 to 174 atoms): 55 to 525 s each on 16 vCPUs (AMD EPYC).", "r²SCAN+rVV10 single point of a slab in our DFT code, 3 runs (84 to 174 atoms): 48 to 403 s each on 16 vCPUs (AMD EPYC, Intel Xeon)."]}